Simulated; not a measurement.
{"formula": "La4YSn3", "space_group": "I4/mcm", "property": "Bader charges", "method": {"name": "r²SCAN, with Bader's analysis of the density", "program": "our DFT code", "known_error": "In our tests on over 100 crystals, our DFT code's and VASP's mean charges of an element differed by 0.01 e in the median, and by about 0.3 e at most, in perchlorates, where our DFT code's match a calculation with all the electrons."}, "notes": ["Sites are numbered by element in the order of the structure's list, and are given only where an element's atoms differ by 0.05 e or more.", "A Bader charge is not an oxidation state: in a salt it's usually smaller, and in an alloy it also counts how the atoms share the space.", "Our own script averages the atoms' charges, and gives any maximum of the density on a bond between two like atoms of a non-metal or metalloid to those atoms.", "Electrons between the atoms, as in an electride, count as an atom's unless the density has a maximum there.", "The values leave out spin–orbit coupling.", "The remaining notes are on the crystal's structure and ground state.", "r²SCAN can give a metal moments that are too large, or that the real one lacks, and can choose the wrong order."], "caution": "The crystal's structure or ground state is in some doubt; see the notes after the results.", "values": {"mean_charges_e": {"La": 1.16, "Y": 1.09, "Sn": -1.91}, "charges_of_unlike_sites_e": {"Sn1": -1.54, "Sn2": -2.09}, "mean_basin_volumes_Å3": {"La": 27.2, "Y": 21.8, "Sn": 41.6}}, "structure": {"cell": {"a": 12.634, "c": 6.401}, "sites": [["La", "16k", 0.0872, 0.2201, 0], ["Y", "4b", 0, 0.5, 0.25], ["Sn", "4a", 0, 0, 0.25], ["Sn", "8h", 0.1544, 0.6544, 0]], "relaxed_in": "r²SCAN", "starting_structure": "a guess, made by putting other elements into another crystal's structure, and relaxing or resizing it with learned potentials"}, "ground_state": {"method": "r²SCAN", "program": "our DFT code", "energy_above_hull_meV_per_atom": 0, "magnetic_order": "ferromagnetic", "kind_of_order_is_decided_in_this_method": false}, "notes_on_the_results": {"notes": ["The remaining notes are on the crystal's structure and ground state.", "The magnetic order is undecided, since the lowest states are too close to rank with confidence."]}, "run_times": {"this_property": ["Our DFT code, r²SCAN single point with Bader charges (16 atoms, 192 k-points, spin-polarised): 66 s on 16 vCPUs (AMD EPYC)."]}}